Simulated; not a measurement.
{"series": "Adsorption of NH3 on amorphous Al₂O₃", "what_changes": "how the surface is ended", "about": "These values are gathered from the members' own records, and the series may have further members that aren't given here. A pair of members is compared in the methods that have both. The methods disagree on it if two put it in opposite orders, each by more than any stated margin, and it's otherwise too close to tell if one is within that margin. Signs are counted likewise. A percentage is null where the mean size is within the margin. Agreement between methods doesn't show that they're right.", "quantities": [{"quantity": "adsorption energy, in eV", "methods_and_checks": ["Plane-wave PAW DFT, with one adsorbate in a periodic slab's cell. A learned potential proposed the poses, r²SCAN+rVV10 relaxed the best, and the other functionals took its lowest structure, which they relaxed again on metals and left as it was elsewhere, so another form may be lower in them. Each value is for the lowest structure found in which the adsorbate stays whole, counted from the clean slab and the free adsorbate, and is negative for binding. A member that reacted in every start, or in effect in its lowest structure, is missing. Reactions weren't searched for and no barrier was calculated, so a member with no remark on a lower product may be only metastable too. Members can also differ in their cell, as each one's coverage shows, and unlike surfaces in their slab's thickness and in how fully they're ended."], "members": [{"member": "bare amorphous Al₂O₃", "note": "0.9 per nm²; N bonded to the surface's Al at 2.00 Å; its class is unchecked against measurements. ", "r²SCAN+rVV10": -1.61, "rev-vdW-DF2": -1.49, "RPBE-D3": -1.41, "HSE06-D3": -1.56, "ωB97M-V": -1.55}, {"member": "amorphous Al₂O₃ with 7.2 F per nm²", "note": "0.9 per nm²; N bonded to the surface's Al at 2.00 Å, with 1 Al–F bond of the slab opened; counted from a metastable form of the clean slab; its class is unchecked against measurements", "r²SCAN+rVV10": -1.74, "rev-vdW-DF2": -1.66, "RPBE-D3": -1.65, "HSE06-D3": -1.72, "ωB97M-V": -1.72}, {"member": "amorphous Al₂O₃ with 7.2 OH per nm²", "note": "0.9 per nm²; N bonded to the surface's Al at 2.04 Å; counted from a metastable form of the clean slab; its class is unchecked against measurements", "r²SCAN+rVV10": -1.23, "rev-vdW-DF2": -1.14, "RPBE-D3": -1.1, "HSE06-D3": -1.18, "ωB97M-V": -1.22}], "agreement": {"margin": 0.05, "all methods": {"on_each_member's_sign": {"agree": 3, "disagree": 0}, "on_each_pair's_order": {"agree": 3, "disagree": 0}}, "rev-vdW-DF2 against r²SCAN+rVV10": {"on_each_member's_sign": {"agree": 3, "disagree": 0}, "on_each_pair's_order": {"agree": 3, "disagree": 0}, "mean_difference": 0.0967, "mean_absolute_difference_as_percent_of_the_mean_size": 6.3, "mean_absolute_difference_in_changes_between_members_as_percent_of_their_mean_size": 7.8}, "RPBE-D3 against r²SCAN+rVV10": {"on_each_member's_sign": {"agree": 3, "disagree": 0}, "on_each_pair's_order": {"agree": 3, "disagree": 0}, "mean_difference": 0.14, "mean_absolute_difference_as_percent_of_the_mean_size": 9.2, "mean_absolute_difference_in_changes_between_members_as_percent_of_their_mean_size": 21.6}, "HSE06-D3 against r²SCAN+rVV10": {"on_each_member's_sign": {"agree": 3, "disagree": 0}, "on_each_pair's_order": {"agree": 3, "disagree": 0}, "mean_difference": 0.04, "mean_absolute_difference_as_percent_of_the_mean_size": 2.6, "mean_absolute_difference_in_changes_between_members_as_percent_of_their_mean_size": 5.9}, "ωB97M-V against r²SCAN+rVV10": {"on_each_member's_sign": {"agree": 3, "disagree": 0}, "on_each_pair's_order": {"agree": 3, "disagree": 0}, "mean_difference": 0.03, "mean_absolute_difference_as_percent_of_the_mean_size": 2.0, "mean_absolute_difference_in_changes_between_members_as_percent_of_their_mean_size": 9.8}}}]}